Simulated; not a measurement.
{"material": "P4₂/nmc ZrO₂(001) on I4/mmm Sr₂TiO₄(001)", "family": "junctions of semiconductors and insulators", "design": {"substrate": "Sr2TiO4", "film": "ZrO2 P4_2/nmc", "fit": 1}, "method": "One abrupt interface between two stoichiometric slabs in vacuum, at 0 K, with the film strained to the substrate. Indices are on the axes of each space group's standard setting. Each crystal was relaxed beforehand in r²SCAN+rVV10 in VASP. The learned potential PET-MAD ranked its faces and endings, and with D3 chose the arrangement, and but for magnetic metals and some other magnets set the film's thinning and inner displacements and each slab's far face, which DFT holds as they are. r²SCAN+rVV10 in our DFT code (PAW, 480 eV, dipole correction) relaxed up to 6 Å on each side of the interface, and the same atoms of each slab alone, for up to three pairs of endings. The values are those of the pair with the highest work of separation less the cost of its two cuts, which is the potential's less what the bare slabs gain in DFT. Band edges are those of the unstrained bulk crystals in HSE06, plus any spin–orbit shift from r²SCAN in VASP, lined up by the atoms' potentials in each slab's middle, and followed to the interface along any field there.", "check_against_measurements": {"summary": "The valence offsets were compared with published measurements on 103 pairs, whatever face was measured, and the conduction offsets on 40, many of them derived from measured gaps. They were 0.91 and 0.93 eV off (root mean square). Half of the valence offsets were within 0.38 eV, but 19 missed by over 1 eV, and the worst by 3.9 eV. Sorted afterwards, those with a face that is said to be made neutral by a partly filled plane, or with a warning of a field, did no better than predicting no change, and those with a gap of over 6 eV were about 1.2 eV off. The work and the dipole are unchecked. About a fifth of the library was added after this comparison: most of its magnets, ordered alloys and semimetals, every crystal of over 24 atoms, and those with Pr, Nd or a noble gas.", "properties": {"valence offset": {"bar": "missed, with a mean error in a change of 0.92 eV, against a bar of 0.35 and 1.76 for predicting no change", "least_change_taken_as_resolved": "0.95 eV"}, "conduction offset": {"bar": "missed, with a mean error in a change of 0.70 eV, against a bar of 0.35 and 1.42 for predicting no change", "least_change_taken_as_resolved": "0.95 eV"}}}, "known_limit": "Our DFT code often warns that a k-mesh, which is shifted off Γ, lacks the crystal's symmetry. For 107 bulk crystals with that warning, the HSE06 gaps were within 0.1 eV of VASP's. Its effect on the slabs is untested.", "warnings": ["Nothing tests how far the two crystals would react in time, or whether this interface could be grown. Other faces, endings or oxygen contents can give very different values."], "caution": "Some of these results are doubtful; see the notes after them.", "substrate": {"formula": "Sr2TiO4", "space_group": "I4/mmm", "lattice_lengths_A": [3.881, 3.881, 12.579], "face": "(001)", "cells_in_the_ending": 1, "outer_planes_before_relaxing": "SrO, TiO₂ at 2.0 Å", "on_the_relaxed_bare_face": "each element's outermost atom lies at a depth of 0.0 Å for O, 0.2 Å for Sr and 1.9 Å for Ti", "hse06_gap_eV": 3.53, "r2scan_rvv10_gap_without_spin_orbit_coupling_eV": 2.43, "spin_orbit_coupling_included": true, "bare_ionisation_energy_eV": 4.86, "bare_electron_affinity_eV": 1.33}, "film": {"formula": "ZrO2", "space_group": "P4_2/nmc", "lattice_lengths_A": [3.596, 3.596, 5.201], "face": "(001)", "cells_in_the_ending": 1, "outer_planes_before_relaxing": "O, Zr at 1.0 Å, O at 2.1 Å, O at 2.6 Å", "on_the_relaxed_bare_face": "each element's outermost atom lies at a depth of 0.0 Å for O and 1.0 Å for Zr", "note": "The lattice lengths are the unstrained crystal's, and the bare levels the strained film's.", "hse06_gap_eV": 5.69, "r2scan_rvv10_gap_without_spin_orbit_coupling_eV": 4.58, "spin_orbit_coupling_included": true, "bare_ionisation_energy_eV": 9.0, "bare_electron_affinity_eV": 3.31}, "fit": "5 cells of ZrO₂(001) on 4 of Sr₂TiO₄(001), with [2-10] along [010], in 60.3 Å² and 189 atoms; the film is strained by −3.5% and −3.5% in the plane and +1.8% along its normal", "values": {"valence_offset_eV": -1.56, "conduction_offset_eV": 0.59, "work_of_separation_J_per_m2": 0.93, "shortest_distance_across_A": 1.92, "interface_dipole_eV": 2.58, "alignment": "straddling (type I), with the lower conduction edge in Sr₂TiO₄ and the higher valence edge in Sr₂TiO₄"}, "standard_errors": {}, "definitions": {"valence_offset_eV": "The film's valence edge less the substrate's.", "conduction_offset_eV": "The film's conduction edge less the substrate's.", "work_of_separation_J_per_m2": "The energy to part the interface into two relaxed slabs, with the film still strained.", "shortest_distance_across_A": "The shortest distance between an atom of the substrate and one of the film.", "interface_dipole_eV": "How far joining raises the film's levels against the substrate's, from where a common vacuum level puts them."}, "search": ["the learned potential PET-MAD, with D3's dispersion, relaxed 32 placings, and has a work of separation of 0.75 J/m² for this one", "Sr₂TiO₄ ends, before relaxing and in one cell of its face, in SrO, TiO₂ at 2.0 Å", "ZrO₂ ends, before relaxing and in one cell of its face, in O, Zr at 1.0 Å, O at 2.1 Å, O at 2.6 Å"], "other_endings": [], "bonding": "shortest distance across 1.92 Å (Zr–O, the film's atom first); contacts within 1.17 times their covalent radii and 0.7 Å of both atoms' shortest: Zr–O 1.7 per nm² at 1.92 Å, O–Sr 8.3 per nm² at 2.48–3.00 Å", "structure": {"cell_A": [[7.763, 0.0, 0.0], [0.0, 7.763, 0.0], [0.0, 0.0, 50.4]], "symbols": "O Sr Ti O O Sr O O Sr Ti O O Sr O O Sr Ti O O Sr O O Sr Ti O O Sr O O Sr Ti O O Sr O O Sr Ti O O Sr O O Sr Ti O O Sr O O Sr Ti O O Sr O O Sr Ti O O Sr O O Sr Ti O O Sr O O Sr Ti O O Sr O O Sr Ti O O Sr O O Zr O O Zr O O Zr O O Zr O O Zr O O Zr O O Zr O O Zr O O Zr O O Zr O O Zr O O Zr O O Zr O O Zr O O Zr O O Zr O O Zr O O Zr O O Zr O O Zr O O Zr O O Zr O O Zr O O Zr O O Zr O O Zr O O Zr O O Zr O O Zr O O Zr O O Zr O O Zr O O Zr O O Zr O O Zr O", "substrate_atoms": 84, "positions_from_the_learned_potential_A": [[7.76, 7.76, 6.69], [1.95, 1.95, 6.86], [0.0, 0.0, 8.63], [1.94, 0.0, 8.64], [7.76, 1.94, 8.64], [1.94, 1.94, 10.49], [7.76, 0.0, 10.64], [1.94, 1.94, 12.96], [0.0, 0.0, 13.12], [1.94, 1.94, 14.95], [0.0, 1.94, 14.95], [1.94, 0.0, 14.95], [0.0, 0.0, 16.78], [1.94, 1.94, 16.94], [7.69, 0.02, 19.21], [1.96, 1.94, 19.43], [0.01, 7.76, 21.27], [1.91, 7.76, 21.18], [0.01, 1.94, 21.28], [1.96, 1.98, 23.09], [4.03, 3.92, 23.18], [7.76, 3.88, 6.69], [1.95, 5.83, 6.86], [0.0, 3.89, 8.63], [1.94, 3.88, 8.64], [7.76, 5.82, 8.64], [1.94, 5.82, 10.49], [7.76, 3.88, 10.64], [1.94, 5.82, 12.96], [0.0, 3.88, 13.12], [1.94, 5.82, 14.95], [0.0, 5.82, 14.95], [1.94, 3.88, 14.95], [0.0, 3.88, 16.78], [1.94, 5.82, 16.94], [0.07, 3.85, 19.22], [1.96, 5.82, 19.43], [0.01, 3.89, 21.25], [1.97, 3.87, 21.28], [7.76, 5.82, 21.18], [1.89, 5.84, 23.1], [3.71, 7.68, 23.15], [3.87, 7.76, 6.69], [5.83, 1.95, 6.86], [3.88, 0.0, 8.63], [5.82, 0.0, 8.64], [3.88, 1.94, 8.64], [5.82, 1.94, 10.49], [3.88, 0.0, 10.64], [5.82, 1.94, 12.96], [3.88, 0.0, 13.12], [5.82, 1.94, 14.95], [3.88, 1.94, 14.95], [5.82, 0.0, 14.95], [3.88, 0.0, 16.78], [5.82, 1.94, 16.94], [3.87, 0.01, 19.21], [5.81, 1.93, 19.43], [3.88, 7.76, 21.29], [5.79, 0.01, 21.27], [3.87, 1.94, 21.29], [5.9, 1.96, 23.09], [0.04, 3.94, 23.17], [3.87, 3.88, 6.69], [5.83, 5.83, 6.86], [3.88, 3.89, 8.63], [5.82, 3.88, 8.64], [3.88, 5.82, 8.64], [5.82, 5.82, 10.49], [3.88, 3.88, 10.64], [5.82, 5.82, 12.96], [3.88, 3.88, 13.12], [5.82, 5.82, 14.95], [3.88, 5.82, 14.95], [5.82, 3.88, 14.95], [3.88, 3.88, 16.78], [5.82, 5.82, 16.94], [3.89, 3.85, 19.22], [5.82, 5.85, 19.43], [3.9, 3.89, 21.28], [5.86, 3.86, 21.2], [3.9, 5.81, 21.19], [5.83, 5.8, 23.09], [7.72, 7.69, 23.16], [3.71, 5.77, 43.71], [4.48, 4.21, 42.71], [6.03, 4.99, 41.71], [3.7, 5.77, 41.03], [5.25, 6.55, 40.01], [6.04, 5.0, 38.97], [3.71, 5.78, 38.4], [4.48, 4.22, 37.35], [6.04, 5.0, 36.28], [3.71, 5.77, 35.78], [5.26, 6.55, 34.7], [6.04, 5.0, 33.63], [3.71, 5.77, 33.13], [4.48, 4.22, 32.05], [6.03, 5.0, 30.97], [3.71, 5.78, 30.4], [5.27, 6.54, 29.4], [6.06, 5.02, 28.34], [3.74, 5.76, 27.59], [4.42, 4.18, 26.61], [5.98, 5.11, 25.66], [5.26, 2.66, 43.71], [6.03, 1.11, 42.71], [7.59, 1.88, 41.71], [5.26, 2.66, 41.03], [6.81, 3.44, 40.01], [7.59, 1.89, 38.97], [5.26, 2.67, 38.4], [6.04, 1.12, 37.35], [7.59, 1.89, 36.28], [5.26, 2.67, 35.78], [6.81, 3.45, 34.7], [7.59, 1.89, 33.63], [5.26, 2.67, 33.13], [6.04, 1.12, 32.05], [7.59, 1.89, 30.98], [5.25, 2.67, 30.42], [6.8, 3.47, 29.41], [7.59, 1.9, 28.37], [5.26, 2.72, 27.66], [6.08, 1.13, 26.79], [7.56, 1.91, 25.66], [0.6, 4.21, 43.71], [1.38, 2.66, 42.71], [2.93, 3.44, 41.71], [0.6, 4.21, 41.03], [2.15, 5.0, 40.01], [2.93, 3.45, 38.97], [0.6, 4.22, 38.4], [1.38, 2.67, 37.35], [2.93, 3.45, 36.28], [0.6, 4.22, 35.78], [2.15, 5.0, 34.7], [2.93, 3.45, 33.63], [0.6, 4.22, 33.13], [1.38, 2.67, 32.05], [2.93, 3.45, 30.96], [0.6, 4.23, 30.43], [2.15, 4.99, 29.4], [2.92, 3.45, 28.32], [0.58, 4.24, 27.7], [1.32, 2.65, 26.77], [2.83, 3.31, 25.67], [2.15, 1.11, 43.71], [2.93, 7.32, 42.71], [4.48, 0.33, 41.71], [2.15, 1.11, 41.03], [3.7, 1.89, 40.01], [4.48, 0.34, 38.97], [2.16, 1.12, 38.4], [2.93, 7.33, 37.35], [4.48, 0.34, 36.28], [2.16, 1.12, 35.78], [3.71, 1.89, 34.7], [4.48, 0.34, 33.63], [2.16, 1.12, 33.13], [2.93, 7.33, 32.05], [4.48, 0.35, 30.97], [2.16, 1.13, 30.42], [3.7, 1.9, 29.4], [4.51, 0.34, 28.34], [2.16, 1.09, 27.69], [3.0, 7.36, 26.68], [4.56, 0.46, 25.71], [6.81, 7.32, 43.71], [7.59, 5.76, 42.71], [1.38, 6.54, 41.71], [6.81, 7.32, 41.03], [0.6, 0.34, 40.01], [1.38, 6.55, 38.97], [6.81, 7.33, 38.4], [7.59, 5.77, 37.35], [1.38, 6.55, 36.28], [6.81, 7.33, 35.78], [0.6, 0.34, 34.7], [1.38, 6.55, 33.63], [6.81, 7.33, 33.13], [7.59, 5.77, 32.05], [1.38, 6.56, 30.97], [6.81, 7.32, 30.43], [0.62, 0.32, 29.41], [1.44, 6.56, 28.34], [6.88, 7.32, 27.7], [7.61, 5.78, 26.69], [1.48, 6.45, 25.67]], "relaxed_positions_A": [[7.76, 7.76, 6.69], [1.95, 1.95, 6.86], [0.0, 0.0, 8.63], [1.94, 0.0, 8.64], [7.76, 1.94, 8.64], [1.94, 1.94, 10.49], [7.76, 0.0, 10.64], [1.94, 1.94, 12.96], [0.0, 0.0, 13.12], [1.94, 1.94, 14.95], [0.0, 1.94, 14.95], [1.94, 0.0, 14.95], [0.0, 0.0, 16.78], [1.94, 1.94, 16.94], [7.72, 0.01, 19.2], [1.88, 1.86, 19.4], [-0.01, 7.77, 21.3], [1.92, 7.77, 21.21], [0.01, 1.94, 21.24], [1.86, 1.93, 23.16], [4.65, 3.89, 24.21], [7.76, 3.88, 6.69], [1.95, 5.83, 6.86], [0.0, 3.89, 8.63], [1.94, 3.88, 8.64], [7.76, 5.82, 8.64], [1.94, 5.82, 10.49], [7.76, 3.88, 10.64], [1.94, 5.82, 12.96], [0.0, 3.88, 13.12], [1.94, 5.82, 14.95], [0.0, 5.82, 14.95], [1.94, 3.88, 14.95], [0.0, 3.88, 16.78], [1.94, 5.82, 16.94], [0.07, 3.88, 19.25], [1.89, 5.89, 19.42], [0.01, 3.88, 21.27], [2.01, 3.86, 21.37], [7.76, 5.83, 21.2], [1.79, 5.85, 23.19], [3.74, 7.49, 23.16], [3.87, 7.76, 6.69], [5.83, 1.95, 6.86], [3.88, 0.0, 8.63], [5.82, 0.0, 8.64], [3.88, 1.94, 8.64], [5.82, 1.94, 10.49], [3.88, 0.0, 10.64], [5.82, 1.94, 12.96], [3.88, 0.0, 13.12], [5.82, 1.94, 14.95], [3.88, 1.94, 14.95], [5.82, 0.0, 14.95], [3.88, 0.0, 16.78], [5.82, 1.94, 16.94], [3.87, 0.02, 19.26], [5.86, 1.85, 19.41], [3.86, 7.75, 21.36], [5.79, 0.01, 21.26], [3.87, 1.97, 21.49], [5.93, 2.0, 23.19], [0.01, 3.93, 23.13], [3.87, 3.88, 6.69], [5.83, 5.83, 6.86], [3.88, 3.89, 8.63], [5.82, 3.88, 8.64], [3.88, 5.82, 8.64], [5.82, 5.82, 10.49], [3.88, 3.88, 10.64], [5.82, 5.82, 12.96], [3.88, 3.88, 13.12], [5.82, 5.82, 14.95], [3.88, 5.82, 14.95], [5.82, 3.88, 14.95], [3.88, 3.88, 16.78], [5.82, 5.82, 16.94], [3.84, 3.75, 19.2], [5.87, 5.9, 19.41], [3.89, 3.85, 21.0], [5.79, 3.84, 21.24], [3.9, 5.73, 21.21], [5.86, 5.81, 23.1], [7.73, 7.76, 23.15], [3.53, 6.16, 43.56], [4.3, 4.6, 42.56], [5.85, 5.38, 41.56], [3.52, 6.16, 40.89], [5.07, 6.94, 39.87], [5.86, 5.39, 38.82], [3.53, 6.17, 38.25], [4.3, 4.61, 37.2], [5.85, 5.39, 36.13], [3.53, 6.16, 35.63], [5.08, 6.94, 34.56], [5.86, 5.39, 33.48], [3.53, 6.17, 32.98], [4.3, 4.61, 31.91], [5.85, 5.38, 30.86], [3.53, 6.15, 30.26], [5.1, 6.93, 29.25], [6.04, 5.52, 28.29], [3.64, 6.06, 27.38], [4.26, 4.47, 26.0], [5.9, 5.82, 25.58], [5.08, 3.05, 43.56], [5.85, 1.5, 42.56], [7.41, 2.28, 41.56], [5.08, 3.05, 40.89], [6.62, 3.83, 39.87], [7.41, 2.28, 38.82], [5.08, 3.06, 38.25], [5.85, 1.51, 37.2], [7.41, 2.28, 36.13], [5.08, 3.06, 35.63], [6.63, 3.84, 34.56], [7.41, 2.28, 33.48], [5.08, 3.06, 32.98], [5.85, 1.51, 31.91], [7.41, 2.28, 30.86], [5.07, 3.06, 30.25], [6.63, 3.9, 29.25], [7.37, 2.31, 28.25], [5.08, 3.24, 27.41], [5.82, 1.55, 26.68], [7.37, 2.11, 25.52], [0.42, 4.61, 43.56], [1.2, 3.05, 42.56], [2.75, 3.83, 41.56], [0.42, 4.6, 40.89], [1.97, 5.39, 39.87], [2.75, 3.84, 38.82], [0.42, 4.61, 38.25], [1.2, 3.06, 37.2], [2.75, 3.84, 36.13], [0.42, 4.61, 35.63], [1.97, 5.39, 34.56], [2.75, 3.84, 33.48], [0.42, 4.61, 32.98], [1.2, 3.06, 31.91], [2.76, 3.83, 30.84], [0.44, 4.62, 30.31], [2.0, 5.33, 29.21], [2.65, 3.75, 28.18], [0.39, 4.61, 27.57], [1.08, 3.0, 26.64], [2.31, 3.88, 25.39], [1.97, 1.5, 43.56], [2.75, 7.71, 42.56], [4.3, 0.72, 41.56], [1.97, 1.5, 40.89], [3.52, 2.28, 39.87], [4.3, 0.73, 38.82], [1.97, 1.51, 38.25], [2.75, 7.72, 37.2], [4.3, 0.73, 36.13], [1.97, 1.51, 35.63], [3.53, 2.28, 34.56], [4.3, 0.73, 33.48], [1.97, 1.51, 32.98], [2.75, 7.72, 31.91], [4.3, 0.73, 30.86], [1.97, 1.51, 30.3], [3.49, 2.3, 29.25], [4.33, 0.75, 28.21], [1.94, 1.44, 27.57], [2.86, 7.68, 26.6], [4.27, 0.99, 25.57], [6.63, 7.71, 43.56], [7.41, 6.16, 42.56], [1.2, 6.93, 41.56], [6.63, 7.71, 40.89], [0.41, 0.73, 39.87], [1.2, 6.94, 38.82], [6.63, 7.72, 38.25], [7.41, 6.17, 37.2], [1.2, 6.94, 36.13], [6.63, 7.72, 35.63], [0.42, 0.73, 34.56], [1.2, 6.94, 33.48], [6.63, 7.72, 32.98], [7.41, 6.17, 31.91], [1.19, 6.96, 30.85], [6.63, 7.72, 30.33], [0.42, 0.71, 29.26], [1.29, 6.93, 28.23], [6.72, 7.79, 27.65], [7.49, 6.25, 26.63], [1.36, 6.87, 25.53]], "largest_force_eV_per_A": 0.07}, "notes_on_the_results": {"warnings": ["In the slab of ZrO₂, the elements' potentials have shifted from the bulk's by amounts that differ by 0.48 eV, and their mean places its edges.", "The joined cell has rearranged, moving an atom of O in Sr₂TiO₄ by 1.2 Å, and another search could end elsewhere.", "The crystals have begun to react or mix, and the values include that. These atoms have lost at least half of their shortest bonds to their own crystal, and are bonded to the other: 1 O of Sr₂TiO₄ (from Ti to Zr)."]}, "run_times": ["structure search with the learned potential PET-MAD and D3 (189 atoms): 392 s on 16 vCPUs (AMD EPYC).", "r²SCAN+rVV10 potentials and edges of a bulk crystal in our DFT code, 2 runs (6 to 7 atoms): 4 s each on 16 vCPUs (AMD EPYC).", "HSE06 band edges of a bulk crystal in our DFT code, 2 runs (6 to 7 atoms): 5 to 6 s each on 16 vCPUs (AMD EPYC).", "r²SCAN+rVV10 relaxation of a slab in our DFT code, 4 runs (84 to 189 atoms): 36 to 3,448 s each on 16 vCPUs (AMD EPYC, Intel Xeon).", "r²SCAN+rVV10 single point of a slab in our DFT code, 3 runs (84 to 189 atoms): 49 to 314 s each on 16 vCPUs (AMD EPYC)."]}